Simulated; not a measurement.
{"subject": "Diffusion of S along the (11-24)[1-100] symmetric tilt boundary of Ru (hcp)", "series": ["Solutes and the host's own atoms diffusing along the (11-24)[1-100] symmetric tilt boundary of Ru (hcp), in which the moving element changes", "Diffusion of S along grain boundaries of Ru (hcp), in which the boundary changes", "Diffusion of S along the (11-24)[1-100] symmetric tilt boundary of metals, in which the host changes"], "method": "Plane-wave PAW r²SCAN, at a cutoff of 450 eV, with no spin–orbit coupling, zero-point energy, tunnelling or entropy. The periodic cell has 120 sites and one defect, 8.3 Å from its images. Its size is fixed, as are the atoms at its second boundary, 12.9 Å away. The perfect crystal's cell has 96 sites, and meshes that are about as dense. A learned potential proposed the defect's forms and the hops between them, some of several atoms at once, within about 4.5 Å of the boundary. An optimiser of ours then relaxed on r²SCAN's forces the forms that might be lowest, and the forms and saddles of the lowest routes, aiming at 0.03 eV/Å, on 6 k-points and with a Gaussian smearing of 0.25 eV. Those runs had no spin. It passed by those of the host's hops that the potential, corrected by the case's DFT results, put about 0.3 eV or more under their route's top. Hops in which atoms pass from site to site in a ring round the cell were left out. Each relaxed hop was traced from end to end, in steps that move no atom by more than about 1 Å, so a short one may have no points but its ends and its top. No frequencies were calculated. Each energy is a single point on 34 k-points, with a search for lower electronic states, extrapolated from a smearing of 0.15 eV. There the program solves a few k-points and interpolates to the rest, and the search's trials take a coarser mesh. The other methods are such single points on r²SCAN's deciding structures, on 34 k-points, scaled to their own volume of Ru: PBEsol (360 eV, lengths × 0.9954) and RPBE (360 eV, lengths × 1.0116). Lengths, charges and moments are r²SCAN's. A route is a chain of hops that carries S on without end, at least partly along the named direction, and its migration barrier is its highest point over that defect's lowest form. A guest and its vacancy or extra atom travel together, within about half the cell's width, so routes on which they part are left out. Each activation energy counts from the lowest state in its own cell, so where the boundary binds the mover it can have a higher one than the crystal and still carry more. An activation energy adds the cost of forming that defect from the lowest state of S in the same cell, with the host's atoms taken from or given to the perfect crystal.", "known_errors": "In random cases without a gap, a second search, twice as hard and on another potential, changed the easiest direction's value by 0.03 eV on average (2% of the mean value), and by over 0.1 eV in 4 of 32, and the other direction's by 0.02 eV on average (1% of the mean value), and by over 0.1 eV in 3 of 32. In tests, mostly of metals' grain boundaries, a new search in a cell of about twice the area changed the easiest direction's value by 0.15 eV on average (8% of the mean value), and by over 0.1 eV in 7 of 12, and the other direction's by 0.13 eV on average (6% of the mean value), and by over 0.1 eV in 3 of 11. One ordered boundary or interface at 0 K isn't a real one, which is more disordered and has many routes.", "lab_check": "This sort missed its lab check, of activation energies in metals. Differences between guests in one metal were off by 0.41 eV, or 148% of their measured size. Differences between metals' self-diffusion were off by 0.50 eV, or 54% of their measured size. Most guests' measurements are of the triple product, which includes segregation, and were compared with the route's top over the guest in the perfect crystal. The median of three of our higher-energy boundaries stood for a polycrystal. Each was taken in its easiest direction, though a real polycrystal needs the harder ones too.", "clean_boundary": {"method": "r²SCAN", "crystal": "hcp", "disorientation_deg": 76.47, "energy_J_m2": 1.985, "excess_volume_A": 0.33, "work_of_separation_J_m2": 5.03, "roomiest_hole_radius_A": 2.19, "roomiest_hole_radius_in_the_bulk_A": 1.89, "repeat_in_coincidence_cells": 1, "found_by": "A search of 1,062 trials on interatomic potentials, ranked by the learned PET-MAD, varied the grains' slide, the boundary's number of atoms and its repeat, at the crystal's composition. r²SCAN relaxed the lowest candidates, and this is the lowest of those that ended soundly, or the simplest that ties with it."}, "doubts": ["Some of these results are doubtful; see the notes after them."], "in_the_perfect_crystal": [{"defect": "S on a site", "searched": {"PET-MAD": {"starts": 5, "forms": 1}, "r²SCAN": {"forms": 1}}, "forms": [{"form": "A", "S": {"neighbours_A": {"Ru": [2.36, 2.36, 2.52, 2.52, 2.56, 2.56, 2.81, 2.81, 2.95]}, "next_atom_beyond_those_A": 2.99, "Voronoi_volume_A3": 13.7, "from_the_nearest_Ru_site_A": 0.48, "Bader_charge_e": -0.56}, "over_the_lowest_form_eV": {"r²SCAN": 0.0}}], "lowest_form_over_the_lowest_state_of_S_here_eV": {"r²SCAN": 0.0, "PBEsol": 0.0, "RPBE": 0.0}}, {"defect": "S in place of Ru, with one Ru vacancy", "searched": {"PET-MAD": {"starts": 40, "forms": 14, "paths": 136}, "r²SCAN": {"forms": 2, "paths": 1, "further_tops_looked_at": 6}}, "forms": [{"form": "A", "S": {"neighbours_A": {"Ru": [2.31, 2.31, 2.31, 2.31]}, "next_atom_beyond_those_A": 3.04, "Voronoi_volume_A3": 16.5, "from_the_nearest_Ru_site_A": 1.32, "Bader_charge_e": -0.5}, "emptiest_Ru_site_before_it_was_emptied": {"neighbours_A": {"Ru": [2.64, 2.64, 2.64, 2.64, 2.64, 2.64, 2.7, 2.7, 2.7, 2.7, 2.7, 2.7]}, "next_atom_beyond_those_A": 3.78, "Voronoi_volume_A3": 13.5}, "nearest_atom_to_that_site_now_A": 1.32, "S_to_that_A": 1.32, "over_the_lowest_form_eV": {"r²SCAN": 0.0}}, {"form": "B", "S": {"neighbours_A": {"Ru": [2.24, 2.27, 2.27, 2.59, 2.89, 2.89, 2.9, 2.9]}, "next_atom_beyond_those_A": 3.5, "Voronoi_volume_A3": 16.3, "from_the_nearest_Ru_site_A": 1.36, "Bader_charge_e": -0.49}, "emptiest_Ru_site_before_it_was_emptied": {"neighbours_A": {"Ru": [2.64, 2.64, 2.64, 2.64, 2.64, 2.64, 2.7, 2.7, 2.7, 2.7, 2.7, 2.7]}, "next_atom_beyond_those_A": 3.78, "Voronoi_volume_A3": 13.5}, "nearest_atom_to_that_site_now_A": 1.36, "S_to_that_A": 1.36, "over_the_lowest_form_eV": {"r²SCAN": 0.03}}], "lowest_form_over_the_lowest_state_of_S_here_eV": {"r²SCAN": 1.75, "PBEsol": 2.05, "RPBE": 1.69}, "main_hops": [{"hop": 1, "between_forms": ["A", "B"], "atoms_that_move_A": [["Ru", 2.58], ["S", 1.38]], "S_at_the_top": {"neighbours_A": {"Ru": [2.24, 2.34, 2.37, 2.37, 2.38]}, "next_atom_beyond_those_A": 2.7, "Voronoi_volume_A3": 12.3, "Bader_charge_e": -0.58}, "top_over_its_two_ends_eV": {"r²SCAN": [1.63, 1.6]}, "top_over_the_lowest_form_eV": {"r²SCAN": 1.63}}], "lowest_route_in_any_direction": {"hops_in_a_repeat": 4, "repeat_A": 4.26, "highest_hop": 1, "migration_barrier_eV": {"r²SCAN": 1.63, "PBEsol": 1.6, "RPBE": 1.5}}}, {"defect": "S as an interstitial, or on a site beside an interstitial Ru atom", "searched": {"PET-MAD": {"starts": 57, "forms": 5, "paths": 52}, "r²SCAN": {"forms": 2, "paths": 1}}, "forms": [{"form": "A", "S": {"neighbours_A": {"Ru": [2.12, 2.12, 2.13, 2.13, 2.13, 2.13]}, "next_atom_beyond_those_A": 3.34, "Voronoi_volume_A3": 9.6, "from_the_nearest_Ru_site_A": 1.89, "Bader_charge_e": -0.52}, "over_the_lowest_form_eV": {"r²SCAN": 0.0}}, {"form": "B", "S": {"neighbours_A": {"Ru": [2.03, 2.06, 2.06, 2.07]}, "next_atom_beyond_those_A": 2.79, "Voronoi_volume_A3": 11.5, "from_the_nearest_Ru_site_A": 1.49, "Bader_charge_e": -0.34}, "over_the_lowest_form_eV": {"r²SCAN": 0.59}}], "lowest_form_over_the_lowest_state_of_S_here_eV": {"r²SCAN": 2.09, "PBEsol": 2.24, "RPBE": 1.91}, "main_hops": [{"hop": 1, "between_forms": ["A", "B"], "atoms_that_move_A": [["S", 1.62]], "S_at_the_top": {"neighbours_A": {"Ru": [2.02, 2.02, 2.03]}, "next_atom_beyond_those_A": 2.31, "Voronoi_volume_A3": 10.7, "Bader_charge_e": -0.44}, "top_over_its_two_ends_eV": {"r²SCAN": [0.9, 0.31]}, "top_over_the_lowest_form_eV": {"r²SCAN": 0.9}}], "lowest_route_in_any_direction": {"hops_in_a_repeat": 2, "repeat_A": 2.7, "highest_hop": 1, "migration_barrier_eV": {"r²SCAN": 0.9, "PBEsol": 0.99, "RPBE": 0.86}}}], "at_the_boundary": [{"defect": "S on a site", "searched": {"PET-MAD": {"starts": 22, "forms": 7}, "r²SCAN": {"forms": 1}}, "forms": [{"form": "A", "S": {"height_A": 1.36, "neighbours_A": {"Ru": [2.27, 2.34, 2.37, 2.39, 2.4]}, "next_atom_beyond_those_A": 2.8, "Voronoi_volume_A3": 13.4, "from_the_nearest_Ru_site_A": 0.35, "Bader_charge_e": -0.6}, "over_the_lowest_form_eV": {"r²SCAN": 0.0}}], "lowest_form_over_the_lowest_state_of_S_here_eV": {"r²SCAN": 0.05, "PBEsol": 0.14, "RPBE": 0.07}}, {"defect": "S in place of Ru, with one Ru vacancy", "searched": {"PET-MAD": {"starts": 194, "forms": 213, "paths": 722}, "r²SCAN": {"forms": 15, "paths": 13, "further_tops_looked_at": 11}}, "forms": [{"form": "A", "S": {"height_A": 0.19, "neighbours_A": {"Ru": [2.19, 2.25, 2.29, 2.3, 2.36]}, "next_atom_beyond_those_A": 2.75, "Voronoi_volume_A3": 13.4, "from_the_nearest_Ru_site_A": 2.06, "Bader_charge_e": -0.57}, "emptiest_Ru_site_before_it_was_emptied": {"height_A": 1.16, "neighbours_A": {"Ru": [2.32, 2.52, 2.55, 2.57, 2.61, 2.63, 2.64, 2.79, 2.8, 2.83]}, "next_atom_beyond_those_A": 3.63, "Voronoi_volume_A3": 14.0}, "nearest_atom_to_that_site_now_A": 2.09, "S_to_that_A": 2.12, "over_the_lowest_form_eV": {"r²SCAN": 0.0}}, {"form": "B", "S": {"height_A": 1.35, "neighbours_A": {"Ru": [2.26, 2.32, 2.32, 2.37, 2.38]}, "next_atom_beyond_those_A": 2.79, "Voronoi_volume_A3": 13.1, "from_the_nearest_Ru_site_A": 0.41, "Bader_charge_e": -0.6}, "emptiest_Ru_site_before_it_was_emptied": {"height_A": 1.16, "neighbours_A": {"Ru": [2.32, 2.52, 2.55, 2.57, 2.61, 2.63, 2.64, 2.79, 2.8, 2.83]}, "next_atom_beyond_those_A": 3.63, "Voronoi_volume_A3": 14.0}, "nearest_atom_to_that_site_now_A": 2.02, "S_to_that_A": 3.45, "over_the_lowest_form_eV": {"r²SCAN": 0.21}}, {"form": "C", "S": {"height_A": 1.35, "neighbours_A": {"Ru": [2.26, 2.33, 2.34, 2.35, 2.35]}, "next_atom_beyond_those_A": 2.82, "Voronoi_volume_A3": 13.1, "from_the_nearest_Ru_site_A": 0.38, "Bader_charge_e": -0.58}, "emptiest_Ru_site_before_it_was_emptied": {"height_A": 1.16, "neighbours_A": {"Ru": [2.32, 2.52, 2.55, 2.57, 2.61, 2.63, 2.64, 2.79, 2.8, 2.83]}, "next_atom_beyond_those_A": 3.63, "Voronoi_volume_A3": 14.0}, "nearest_atom_to_that_site_now_A": 1.24, "S_to_that_A": 3.5, "host_atoms_well_off_their_sites": 1, "over_the_lowest_form_eV": {"r²SCAN": 0.29}}, {"form": "D", "S": {"height_A": 1.35, "neighbours_A": {"Ru": [2.26, 2.33, 2.35, 2.38, 2.38]}, "next_atom_beyond_those_A": 2.77, "Voronoi_volume_A3": 13.2, "from_the_nearest_Ru_site_A": 0.36, "Bader_charge_e": -0.59}, "emptiest_Ru_site_before_it_was_emptied": {"height_A": 1.16, "neighbours_A": {"Ru": [2.32, 2.52, 2.55, 2.57, 2.61, 2.63, 2.64, 2.79, 2.8, 2.83]}, "next_atom_beyond_those_A": 3.63, "Voronoi_volume_A3": 14.0}, "nearest_atom_to_that_site_now_A": 1.99, "S_to_that_A": 4.55, "over_the_lowest_form_eV": {"r²SCAN": 0.35}}, {"form": "E", "S": {"height_A": 0.44, "neighbours_A": {"Ru": [2.31, 2.33, 2.4, 2.44]}, "next_atom_beyond_those_A": 2.87, "Voronoi_volume_A3": 17.8, "from_the_nearest_Ru_site_A": 1.39, "Bader_charge_e": -0.53}, "emptiest_Ru_site_before_it_was_emptied": {"height_A": 0.0, "neighbours_A": {"Ru": [2.68, 2.68, 2.74, 2.74, 2.75, 2.75, 2.79, 2.79, 2.8, 2.8, 2.83, 2.83]}, "next_atom_beyond_those_A": 3.77, "Voronoi_volume_A3": 15.5}, "nearest_atom_to_that_site_now_A": 1.7, "S_to_that_A": 1.7, "over_the_lowest_form_eV": {"r²SCAN": 1.29}}, {"form": "F", "S": {"height_A": 0.13, "neighbours_A": {"Ru": [2.33, 2.39, 2.42, 2.45, 2.55, 2.79, 2.88, 2.92]}, "next_atom_beyond_those_A": 3.05, "Voronoi_volume_A3": 14.6, "from_the_nearest_Ru_site_A": 0.6, "Bader_charge_e": -0.59}, "emptiest_Ru_site_before_it_was_emptied": {"height_A": 1.16, "neighbours_A": {"Ru": [2.32, 2.52, 2.55, 2.57, 2.61, 2.63, 2.64, 2.79, 2.8, 2.83]}, "next_atom_beyond_those_A": 3.63, "Voronoi_volume_A3": 14.0}, "nearest_atom_to_that_site_now_A": 1.84, "S_to_that_A": 3.3, "host_atoms_well_off_their_sites": 1, "over_the_lowest_form_eV": {"r²SCAN": 1.62}}], "lowest_form_over_the_lowest_state_of_S_here_eV": {"r²SCAN": 1.15, "PBEsol": 1.39, "RPBE": 1.07}, "main_hops": [{"hop": 1, "between_forms": ["B", "A"], "atoms_that_move_A": [["S", 1.92]], "S_at_the_top": {"height_A": 0.8, "neighbours_A": {"Ru": [2.17, 2.18, 2.24, 2.27]}, "next_atom_beyond_those_A": 2.79, "Voronoi_volume_A3": 14.2, "Bader_charge_e": -0.54}, "top_over_its_two_ends_eV": {"r²SCAN": [0.51, 0.72]}, "top_over_the_lowest_form_eV": {"r²SCAN": 0.72}}, {"hop": 2, "between_forms": ["one that isn't listed", "one that isn't listed"], "atoms_that_move_A": [["Ru", 2.53]], "Ru_at_the_top": {"height_A": 1.2, "neighbours_A": {"Ru": [2.37, 2.47, 2.47, 2.58, 2.64, 2.79, 2.91, 2.94]}, "next_atom_beyond_those_A": 3.26, "Voronoi_volume_A3": 16.7, "Bader_charge_e": 0.05}, "top_over_the_lowest_form_eV": {"r²SCAN": 1.46}}, {"hop": 3, "between_forms": ["one that isn't listed", "one that isn't listed"], "atoms_that_move_A": [["Ru", 2.44]], "Ru_at_the_top": {"height_A": 1.25, "neighbours_A": {"Ru": [2.44, 2.45, 2.51, 2.51, 2.54, 2.77, 2.8]}, "next_atom_beyond_those_A": 3.3, "Voronoi_volume_A3": 16.5, "Bader_charge_e": 0.04}, "top_over_the_lowest_form_eV": {"r²SCAN": 1.49}}, {"hop": 4, "between_forms": ["C", "one that isn't listed"], "atoms_that_move_A": [["Ru", 2.58], ["Ru", 1.09]], "Ru_at_the_top": {"height_A": 1.23, "neighbours_A": {"Ru": [2.34, 2.42, 2.45, 2.62, 2.64, 2.76, 2.8]}, "next_atom_beyond_those_A": 3.05, "Voronoi_volume_A3": 16.2, "Bader_charge_e": 0.02}, "top_over_the_lowest_form_eV": {"r²SCAN": 1.54}}, {"hop": 5, "between_forms": ["C", "D"], "atoms_that_move_A": [["Ru", 2.6], ["Ru", 2.56], ["Ru", 1.22]], "Ru_at_the_top": {"height_A": 0.98, "neighbours_A": {"Ru": [2.45, 2.48, 2.51, 2.57, 2.62, 2.64, 2.66, 2.9]}, "next_atom_beyond_those_A": 3.25, "Voronoi_volume_A3": 15.3, "Bader_charge_e": 0.06}, "top_over_its_two_ends_eV": {"r²SCAN": [1.28, 1.22]}, "top_over_the_lowest_form_eV": {"r²SCAN": 1.57}}, {"hop": 6, "between_forms": ["one that isn't listed", "one that isn't listed"], "atoms_that_move_A": [["Ru", 2.8], ["Ru", 2.63], ["S", 1.32]], "S_at_the_top": {"height_A": 0.05, "neighbours_A": {"Ru": [2.29, 2.34, 2.34, 2.46, 2.63, 2.82]}, "next_atom_beyond_those_A": 2.91, "Voronoi_volume_A3": 15.1, "Bader_charge_e": -0.57}, "top_over_the_lowest_form_eV": {"r²SCAN": 2.13}}, {"hop": 7, "between_forms": ["F", "E"], "atoms_that_move_A": [["S", 1.94], ["Ru", 1.64]], "S_at_the_top": {"height_A": 0.29, "neighbours_A": {"Ru": [2.23, 2.26, 2.42, 2.44]}, "next_atom_beyond_those_A": 2.82, "Voronoi_volume_A3": 16.0, "Bader_charge_e": -0.56}, "top_over_its_two_ends_eV": {"r²SCAN": [0.57, 0.9]}, "top_over_the_lowest_form_eV": {"r²SCAN": 2.2}}], "lowest_route_along_[1-100]": {"hops_in_a_repeat": 13, "repeat_A": {"[1-100]": 4.68, "[22-4-3]": 0.0}, "highest_hop": 7, "migration_barrier_eV": {"r²SCAN": 2.2, "PBEsol": 2.39, "RPBE": 2.07}}, "lowest_route_along_[22-4-3]": {"hops_in_a_repeat": 16, "repeat_A": {"[1-100]": 0.0, "[22-4-3]": 6.89}, "highest_hop": 5, "migration_barrier_eV": {"r²SCAN": 1.57, "PBEsol": 1.56, "RPBE": 1.46}}}, {"defect": "S as an interstitial, or on a site beside an interstitial Ru atom", "searched": {"PET-MAD": {"starts": 140, "forms": 28, "paths": 241}, "r²SCAN": {"forms": 7, "paths": 9, "further_tops_looked_at": 8}}, "forms": [{"form": "A", "S": {"height_A": 0.0, "neighbours_A": {"Ru": [2.22, 2.22, 2.32, 2.35, 2.35, 2.44, 2.45]}, "next_atom_beyond_those_A": 2.71, "Voronoi_volume_A3": 11.1, "from_the_nearest_Ru_site_A": 2.11, "Bader_charge_e": -0.61}, "over_the_lowest_form_eV": {"r²SCAN": 0.0}}, {"form": "B", "S": {"height_A": 0.0, "neighbours_A": {"Ru": [2.28, 2.3, 2.31, 2.32, 2.32, 2.35]}, "next_atom_beyond_those_A": 3.39, "Voronoi_volume_A3": 13.5, "from_the_nearest_Ru_site_A": 1.75, "Bader_charge_e": -0.59}, "Ru_atom_farthest_off_a_site": {"height_A": 0.0, "neighbours_A": {"S": [2.35], "Ru": [2.4, 2.4, 2.58, 2.59, 2.69, 2.71, 2.71]}, "next_atom_beyond_those_A": 3.1, "Voronoi_volume_A3": 14.3, "from_the_nearest_Ru_site_A": 1.91}, "S_to_that_A": 2.35, "host_atoms_well_off_their_sites": 2, "over_the_lowest_form_eV": {"r²SCAN": 0.75}}, {"form": "C", "S": {"height_A": 0.0, "neighbours_A": {"Ru": [2.19, 2.19, 2.2, 2.31, 2.32, 2.32]}, "next_atom_beyond_those_A": 3.18, "Voronoi_volume_A3": 12.2, "from_the_nearest_Ru_site_A": 1.56, "Bader_charge_e": -0.56}, "over_the_lowest_form_eV": {"r²SCAN": 0.96}}, {"form": "D", "S": {"height_A": 0.0, "neighbours_A": {"Ru": [2.17, 2.17, 2.19, 2.32, 2.32]}, "next_atom_beyond_those_A": 2.86, "Voronoi_volume_A3": 12.7, "from_the_nearest_Ru_site_A": 1.6, "Bader_charge_e": -0.52}, "over_the_lowest_form_eV": {"r²SCAN": 0.99}}, {"form": "E", "S": {"height_A": 1.34, "neighbours_A": {"Ru": [2.32, 2.34, 2.35, 2.44, 2.47, 2.53, 2.72, 2.89]}, "next_atom_beyond_those_A": 2.95, "Voronoi_volume_A3": 13.1, "from_the_nearest_Ru_site_A": 0.4, "Bader_charge_e": -0.6}, "Ru_atom_farthest_off_a_site": {"height_A": 0.2, "neighbours_A": {"Ru": [2.27, 2.41, 2.47, 2.47, 2.51, 2.54, 2.63, 2.74, 2.86], "S": [2.53]}, "next_atom_beyond_those_A": 3.29, "Voronoi_volume_A3": 12.2, "from_the_nearest_Ru_site_A": 1.89}, "S_to_that_A": 2.53, "host_atoms_well_off_their_sites": 1, "over_the_lowest_form_eV": {"r²SCAN": 1.37}}], "lowest_form_over_the_lowest_state_of_S_here_eV": {"r²SCAN": 0.0, "PBEsol": 0.0, "RPBE": 0.0}, "main_hops": [{"hop": 1, "between_forms": ["D", "C"], "atoms_that_move_A": [["S", 2.27]], "S_at_the_top": {"height_A": 0.29, "neighbours_A": {"Ru": [2.1, 2.18, 2.23, 2.39, 2.47]}, "next_atom_beyond_those_A": 2.82, "Voronoi_volume_A3": 12.8, "Bader_charge_e": -0.56}, "top_over_its_two_ends_eV": {"r²SCAN": [0.97, 1.01]}, "top_over_the_lowest_form_eV": {"r²SCAN": 1.96}}, {"hop": 2, "between_forms": ["B", "one that isn't listed"], "atoms_that_move_A": [["Ru", 1.7], ["S", 1.48]], "S_at_the_top": {"height_A": 1.21, "neighbours_A": {"Ru": [2.23, 2.23, 2.32, 2.36, 2.43, 2.46]}, "next_atom_beyond_those_A": 2.78, "Voronoi_volume_A3": 12.5, "Bader_charge_e": -0.59}, "top_over_the_lowest_form_eV": {"r²SCAN": 1.98}}, {"hop": 3, "between_forms": ["B", "E"], "atoms_that_move_A": [["S", 1.98], ["Ru", 1.75]], "S_at_the_top": {"height_A": 1.23, "neighbours_A": {"Ru": [2.2, 2.3, 2.31, 2.31, 2.34, 2.5, 2.75]}, "next_atom_beyond_those_A": 2.99, "Voronoi_volume_A3": 12.3, "Bader_charge_e": -0.57}, "top_over_its_two_ends_eV": {"r²SCAN": [1.3, 0.69]}, "top_over_the_lowest_form_eV": {"r²SCAN": 2.05}}], "lowest_route_along_[1-100]": {"hops_in_a_repeat": 8, "repeat_A": {"[1-100]": 4.68, "[22-4-3]": 6.89}, "highest_hop": 3, "migration_barrier_eV": {"r²SCAN": 2.05, "PBEsol": 2.18, "RPBE": 1.89}}, "lowest_route_along_[22-4-3]": {"hops_in_a_repeat": 6, "repeat_A": {"[1-100]": 0.0, "[22-4-3]": 6.89}, "highest_hop": 1, "migration_barrier_eV": {"r²SCAN": 1.96, "PBEsol": 2.16, "RPBE": 1.83}}}], "result": {"in the perfect crystal": {"carried_in_r²SCAN_by": "S as an interstitial, or on a site beside an interstitial Ru atom", "activation_energy_eV": {"r²SCAN": 2.99, "PBEsol": 3.23, "RPBE": 2.76}}, "along [1-100]": {"carried_in_r²SCAN_by": "S as an interstitial, or on a site beside an interstitial Ru atom", "activation_energy_eV": {"r²SCAN": 2.05, "PBEsol": 2.18, "RPBE": 1.89}}, "along [22-4-3]": {"carried_in_r²SCAN_by": "S as an interstitial, or on a site beside an interstitial Ru atom", "activation_energy_eV": {"r²SCAN": 1.96, "PBEsol": 2.16, "RPBE": 1.83}}, "segregation_energy_eV_negative_if_bound": {"r²SCAN": -2.37, "PBEsol": -2.52, "RPBE": -2.21}, "easiest_top_over_the_lowest_state_in_the_perfect_crystal_eV": {"r²SCAN": -0.4, "PBEsol": -0.36, "RPBE": -0.38}, "easiest_direction_less_the_perfect_crystal_eV": {"r²SCAN": -1.03, "PBEsol": -1.07, "RPBE": -0.93}, "agreement": "The methods agree on the sign. In r²SCAN, PBEsol and RPBE the activation energy is lower along the boundary. They span 0.14 eV, or 13% of the largest.", "with_the_segregation_energy_counted": {"about": "That difference plus the segregation energy is the change in the activation energy of the flux of S, while it's dilute and in equilibrium with the perfect crystal. A strongly bound one soon fills its sites, and then gains less.", "easiest_direction_less_the_perfect_crystal_eV": {"r²SCAN": -3.4, "PBEsol": -3.59, "RPBE": -3.14}, "agreement": "The methods agree on the sign. In r²SCAN, PBEsol and RPBE that flux has a lower activation energy along the boundary. They span 0.45 eV, or 13% of the largest."}, "log10_rates": {"about": "The common logarithm of (kT/h) exp(−E/kT), per second, with that activation energy as E. The prefactor is assumed, and entropies and correlation are left out, so it may be off by a few powers of ten.", "at_100_C": {"easiest direction": {"r²SCAN": -13.6, "PBEsol": -16.3, "RPBE": -11.8, "spread": 4.5}, "perfect crystal": {"r²SCAN": -27.5, "PBEsol": -30.7, "RPBE": -24.4, "spread": 6.3}}, "at_400_C": {"easiest direction": {"r²SCAN": -1.5, "PBEsol": -3.0, "RPBE": -0.6, "spread": 2.4}, "perfect crystal": {"r²SCAN": -9.2, "PBEsol": -11.0, "RPBE": -7.5, "spread": 3.5}}}}, "structures": {"of": "S as an interstitial, or on a site beside an interstitial Ru atom, at the boundary, relaxed in r²SCAN", "cell_A": [[4.6836, -6.8859, 0.0], [4.6836, 6.8859, 0.0], [0.0, 0.0, 25.7668]], "boundary_at_z_A": 12.88, "symbols": "Ru Ru Ru Ru Ru Ru Ru Ru Ru Ru Ru Ru Ru Ru Ru Ru Ru Ru Ru Ru Ru Ru Ru Ru Ru Ru Ru Ru Ru Ru Ru Ru Ru Ru Ru Ru Ru Ru Ru Ru Ru Ru Ru Ru Ru Ru Ru Ru Ru Ru Ru Ru Ru Ru Ru Ru Ru Ru Ru Ru Ru Ru Ru Ru Ru Ru Ru Ru Ru Ru Ru Ru Ru Ru Ru Ru Ru Ru Ru Ru Ru Ru Ru Ru Ru Ru Ru Ru Ru Ru Ru Ru Ru Ru Ru Ru Ru Ru Ru Ru Ru Ru Ru Ru Ru Ru Ru Ru Ru Ru Ru Ru Ru Ru Ru Ru Ru Ru Ru Ru S", "lowest_form_A": [[2.74, 0.72, 0.0], [4.29, 4.16, 0.0], [0.39, 1.71, 1.16], [1.95, 5.15, 1.16], [4.28, 6.17, 1.78], [2.75, 2.72, 1.78], [2.75, 2.72, 23.99], [4.28, 6.17, 23.99], [1.95, 5.15, 24.6], [0.39, 1.71, 24.6], [7.42, 0.72, 0.0], [8.97, 4.16, 0.0], [5.08, 1.71, 1.16], [6.63, 5.15, 1.16], [8.96, 6.17, 1.78], [7.43, 2.72, 1.78], [7.43, 2.72, 23.99], [8.96, 6.17, 23.99], [6.63, 5.15, 24.6], [5.08, 1.71, 24.6], [1.98, 0.39, 2.61], [0.36, 3.83, 2.61], [4.25, 1.45, 3.55], [2.77, 4.89, 3.54], [0.39, 5.95, 4.32], [1.95, 2.51, 4.32], [2.72, 0.12, 5.17], [4.3, 3.57, 5.17], [1.94, 4.64, 5.99], [0.4, 1.19, 5.98], [2.73, 2.24, 6.83], [4.29, 5.68, 6.85], [0.38, 3.31, 7.65], [1.96, 6.76, 7.66], [2.73, 4.37, 8.52], [4.29, 0.92, 8.5], [0.42, 5.43, 9.29], [1.9, 1.98, 9.26], [2.71, 6.51, 10.23], [4.32, 3.06, 10.2], [1.93, 4.17, 11.05], [0.39, 0.7, 11.04], [2.65, 1.8, 11.66], [4.28, 5.16, 11.7], [2.01, 6.12, 12.88], [0.39, 2.72, 12.88], [4.28, 5.16, 14.07], [2.66, 1.8, 14.1], [0.39, 0.7, 14.73], [1.93, 4.17, 14.71], [2.71, 6.51, 15.54], [4.32, 3.06, 15.56], [0.42, 5.43, 16.48], [1.9, 1.98, 16.5], [4.29, 0.92, 17.27], [2.73, 4.37, 17.25], [1.96, 6.76, 18.1], [0.38, 3.31, 18.11], [2.73, 2.25, 18.93], [4.29, 5.68, 18.92], [1.95, 4.64, 19.78], [0.4, 1.19, 19.78], [4.3, 3.57, 20.6], [2.72, 0.12, 20.6], [1.95, 2.51, 21.45], [0.39, 5.95, 21.45], [4.26, 1.45, 22.22], [2.77, 4.89, 22.22], [1.98, 0.39, 23.16], [0.36, 3.83, 23.16], [6.66, 0.39, 2.61], [5.04, 3.83, 2.61], [8.94, 1.45, 3.54], [7.45, 4.89, 3.55], [5.07, 5.95, 4.32], [6.63, 2.51, 4.32], [7.41, 0.12, 5.17], [8.98, 3.57, 5.17], [6.63, 4.64, 5.99], [5.08, 1.19, 5.99], [7.42, 2.24, 6.84], [8.97, 5.69, 6.84], [5.07, 3.31, 7.66], [6.64, 6.75, 7.66], [7.42, 4.38, 8.51], [8.97, 0.92, 8.51], [5.1, 5.43, 9.3], [6.62, 2.01, 9.28], [7.37, 6.48, 10.19], [9.01, 3.03, 10.22], [6.6, 4.14, 11.07], [5.12, 0.68, 10.99], [7.43, 1.73, 11.72], [8.97, 5.1, 11.68], [6.63, 6.17, 12.88], [5.11, 2.8, 12.88], [8.97, 5.1, 14.09], [7.43, 1.74, 14.05], [5.12, 0.69, 14.78], [6.61, 4.14, 14.7], [7.37, 6.49, 15.58], [9.01, 3.03, 15.55], [5.11, 5.43, 16.47], [6.62, 2.01, 16.48], [8.97, 0.92, 17.26], [7.42, 4.38, 17.26], [6.64, 6.75, 18.1], [5.07, 3.31, 18.1], [7.42, 2.24, 18.93], [8.98, 5.69, 18.93], [6.63, 4.64, 19.78], [5.08, 1.19, 19.78], [8.98, 3.57, 20.6], [7.41, 0.12, 20.6], [6.64, 2.51, 21.45], [5.07, 5.95, 21.44], [8.94, 1.45, 22.22], [7.45, 4.89, 22.22], [6.66, 0.39, 23.16], [5.04, 3.83, 23.16], [4.02, 0.32, 12.88]], "top_of_the_easiest_route_A": [[2.74, 0.72, 0.0], [4.29, 4.16, 0.0], [0.39, 1.71, 1.16], [1.95, 5.15, 1.16], [4.28, 6.17, 1.78], [2.75, 2.72, 1.78], [2.75, 2.72, 23.99], [4.28, 6.17, 23.99], [1.95, 5.15, 24.6], [0.39, 1.71, 24.6], [7.42, 0.72, 0.0], [8.97, 4.16, 0.0], [5.08, 1.71, 1.16], [6.63, 5.15, 1.16], [8.96, 6.17, 1.78], [7.43, 2.72, 1.78], [7.43, 2.72, 23.99], [8.96, 6.17, 23.99], [6.63, 5.15, 24.6], [5.08, 1.71, 24.6], [1.97, 0.39, 2.61], [0.35, 3.84, 2.6], [4.24, 1.46, 3.54], [2.75, 4.9, 3.55], [0.37, 5.97, 4.31], [1.93, 2.52, 4.32], [2.7, 0.14, 5.16], [4.27, 3.58, 5.17], [1.92, 4.65, 5.98], [0.36, 1.21, 5.98], [2.69, 2.26, 6.85], [4.25, 5.7, 6.85], [0.34, 3.34, 7.64], [1.92, 6.77, 7.66], [2.68, 4.38, 8.51], [4.24, 0.94, 8.5], [0.38, 5.46, 9.26], [1.86, 2.02, 9.29], [2.65, 6.48, 10.24], [4.29, 3.09, 10.21], [1.86, 4.16, 11.03], [0.34, 0.7, 11.06], [2.75, 1.72, 11.67], [4.22, 5.15, 11.72], [1.93, 6.18, 12.87], [-0.62, 3.24, 12.8], [4.35, 5.13, 14.04], [3.01, 1.54, 14.17], [0.47, 0.65, 14.71], [2.0, 4.1, 14.73], [2.79, 6.43, 15.55], [4.43, 3.05, 15.56], [0.48, 5.41, 16.49], [1.97, 1.98, 16.47], [4.34, 0.91, 17.28], [2.79, 4.34, 17.26], [2.01, 6.74, 18.11], [0.43, 3.29, 18.12], [2.77, 2.22, 18.92], [4.33, 5.67, 18.92], [1.98, 4.62, 19.78], [0.43, 1.18, 19.79], [4.33, 3.55, 20.6], [2.75, 0.11, 20.61], [1.97, 2.5, 21.45], [0.41, 5.94, 21.45], [4.27, 1.44, 22.22], [2.79, 4.88, 22.22], [1.99, 0.39, 23.16], [0.37, 3.83, 23.16], [6.66, 0.39, 2.61], [5.04, 3.83, 2.61], [8.92, 1.45, 3.54], [7.44, 4.9, 3.54], [5.05, 5.96, 4.32], [6.62, 2.52, 4.32], [7.38, 0.13, 5.16], [8.96, 3.58, 5.16], [6.6, 4.65, 5.98], [5.05, 1.2, 5.98], [7.38, 2.26, 6.84], [8.93, 5.7, 6.83], [5.03, 3.33, 7.66], [6.59, 6.77, 7.65], [7.36, 4.39, 8.5], [8.93, 0.96, 8.52], [5.04, 5.48, 9.33], [6.56, 2.01, 9.26], [7.3, 6.53, 10.18], [8.9, 3.09, 10.16], [6.59, 4.16, 11.06], [5.05, 0.76, 11.02], [7.28, 1.66, 11.66], [8.92, 5.36, 11.62], [6.64, 6.14, 12.85], [5.1, 2.69, 12.9], [9.01, 5.33, 14.12], [7.42, 1.6, 14.1], [5.23, 0.7, 14.78], [6.7, 4.11, 14.66], [7.4, 6.44, 15.64], [9.02, 3.07, 15.56], [5.16, 5.43, 16.47], [6.68, 1.97, 16.51], [9.03, 0.92, 17.26], [7.46, 4.34, 17.26], [6.68, 6.73, 18.12], [5.12, 3.29, 18.11], [7.46, 2.22, 18.94], [9.01, 5.67, 18.93], [6.66, 4.62, 19.79], [5.11, 1.17, 19.79], [9.01, 3.56, 20.61], [7.44, 0.11, 20.6], [6.66, 2.5, 21.45], [5.1, 5.94, 21.45], [8.96, 1.44, 22.22], [7.47, 4.88, 22.23], [6.67, 0.38, 23.16], [5.05, 3.83, 23.16], [1.23, 2.33, 13.18]]}, "notes_on_the_results": {"doubts": ["For S in place of Ru, with one Ru vacancy, at the boundary: its highest hop along [22-4-3] moves 3 atoms at once, by 6.4 Å in all, in a cell only 8.3 Å wide, so its barrier may depend on that width."]}, "run_times": ["search for forms and paths on the learned potential PET-MAD, 26 runs (95 to 121 atoms): 2 to 1,034 s each on 8 vCPUs (AMD EPYC, Intel Xeon).", "search for forms and paths on the learned potential PET-MAD, 2 runs (119 to 121 atoms): 1,407 to 3,481 s each on 16 vCPUs (AMD EPYC, Intel Xeon).", "force constants on the learned potential PET-MAD, from which DFT's optimiser starts, 17 runs (119 to 121 atoms): 32 to 304 s each on 8 vCPUs (AMD EPYC, Intel Xeon).", "r²SCAN relaxations of forms, paths and saddles in the DFT code, 23 runs (119 to 121 atoms): 12 to 111 s each on one H100.", "r²SCAN single point, with a search for lower electronic states, in the DFT code, 22 runs (119 to 121 atoms): 40 to 52 s each on one H100.", "PBEsol stresses of the perfect crystal, for its lattice, in the DFT code (2 atoms): 13 s on 16 vCPUs (AMD EPYC).", "PBEsol single point, with a search for lower electronic states, in the DFT code, 8 runs (119 to 121 atoms): 20 to 34 s each on one H100.", "RPBE stresses of the perfect crystal, for its lattice, in the DFT code (2 atoms): 13 s on 16 vCPUs (AMD EPYC).", "RPBE single point, with a search for lower electronic states, in the DFT code, 8 runs (119 to 121 atoms): 21 to 27 s each on one H100.", "r²SCAN single point, with a search for lower electronic states, in the DFT code (120 atoms): 45 s on one H200.", "PBEsol single point, with a search for lower electronic states, in the DFT code (120 atoms): 21 s on one H200.", "RPBE single point, with a search for lower electronic states, in the DFT code (120 atoms): 20 s on one H200.", "r²SCAN relaxations of forms, paths and saddles in the DFT code, 9 runs (95 to 97 atoms): 192 to 871 s each on 8 vCPUs (AMD EPYC, AMD EPYC 9755, Intel Xeon 6975P-C).", "r²SCAN single point, with a search for lower electronic states, in the DFT code, 8 runs (95 to 97 atoms): 652 to 1,571 s each on 8 vCPUs (AMD EPYC, AMD EPYC 9755).", "PBEsol single point, with a search for lower electronic states, in the DFT code, 7 runs (95 to 97 atoms): 238 to 541 s each on 8 vCPUs (AMD EPYC, AMD EPYC 9755, Intel Xeon 6975P-C).", "RPBE single point, with a search for lower electronic states, in the DFT code, 7 runs (95 to 97 atoms): 251 to 551 s each on 8 vCPUs (AMD EPYC, AMD EPYC 9755, Intel Xeon)."]}